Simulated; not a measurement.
{"property": "local vibrational modes of a defect", "host": "wurtzite AlN", "formula": "AlN", "defect": "P on a site of Al", "symbol": "P_Al", "charge": "+2", "space_group_of_the_host": "P6_3mc", "series": ["Local modes of an atom on a site of Al in wurtzite AlN", "Local modes of P_Al in wurtzite AlN, by charge", "Local modes of P_Al(+2) across hosts"], "method": "Every value is calculated by DFT, and not measured, in the plane-wave PAW program VASP 6.6.1, and is in the meta-GGA r²SCAN unless it's under another method's name. The cell has 72 sites, on the lattice of r²SCAN in our DFT code, with one mean-value k-point, a cutoff of 500 eV and the PAW files Al, N_GW_new and P_GW. Its charge has a uniform background, and its forces no correction for that. Each run began with a rough one in PBEsol, from neutral atoms, whose mismatch in charge can set off a BRMIX warning there. The form and spin that it starts from were the lowest at this charge in HSE06, in a search of many sites, shapes and spins in our DFT code, in which this charge is stable for some Fermi levels. That leaves out states whose carrier spreads into the host's bands. Such a search misses a lower form in about 4% of cases. r²SCAN relaxed that start, and moved the light atom (P#1) by ±0.02 Å along three axes. The other force constants began as the perfect supercell's in r²SCAN, with guessed springs for new bonds. Those that a local mode needs were then calculated, by further moves along it, until at least 95% of it lay along calculated moves. That analysis is by our own code. To compare methods, the screened hybrid HSE06 and the GGAs PBEsol and RPBE were each set to relax the defect in that cell, and to move one light atom there along its stiffest axis. All keep that one lattice. Each method's own would change its values. There is no dispersion term, spin–orbit coupling, temperature or zero-point expansion of the lattice.", "lab_check": "For modes of heavier atoms, r²SCAN passed a check against 45 measured lines in semiconductors, with none in an oxide. It found no mode for one. Its harmonic values of the rest were 2.0% off on average and 9% at worst, and its changes between defects in one host were 8% off, with the right sign in 269 of the 270 that were over 3%. HSE06 was about 2% off, and PBEsol and RPBE 3 to 4% too low. Over both H and heavier atoms, 45 isotope shifts were 4.6% off. Most of the measured lines were read in abstracts, reviews and tables, and no mode in a gap of the host's bands was among them.", "known_error": "In 95 defects in oxides, nitrides and other crystals with wide gaps, a cell of about twice this size changed local modes by 0.5% on average and 2.6% at most, but for one that relaxed otherwise. A 2×2×2 k-mesh changed those of about 120 defects by 0.2% on average and 3% at most. Harder PAW files at 950 eV changed 115 defects' modes by 0.5% on average and 7% at most. Moving every atom changed three defects' by at most 0.2%. A mode near a band's edge can count as local in one cell and not in another, and one can be missed if it's weakly localised, above all in a gap, or if it lies mostly on a displaced neighbour. Under 1,000 cm⁻¹ HSE06's values, which come from its forces, are now and then rough. ", "definitions": "A local mode here lies outside the perfect crystal's phonon bands (over 1% above their top, or in a gap and 2.5% clear of them), and has at least 30% of its kinetic energy on the light atoms and their neighbours. The defect's other atoms may have modes of their own, which are given apart, and only where they were calculated and lie over 2% above the bands. The point group is that of the atoms within about 3 Å of the defect, to 0.05 Å. Modes that it makes degenerate are given as one, at their mean, since the cell's shape and its k-points can split them, and can lower the point group too. Wavenumbers are harmonic unless they're called anharmonic, and are for each element's commonest isotope. Whether a mode shows in infrared absorption or Raman scattering isn't calculated. A light atom's force constants and own wavenumbers are with every other atom held, along its three principal axes, and aren't lines of a spectrum. Its quartiles are those of the wavenumbers among which its kinetic energy along that axis is shared once all atoms move. Inside the host's bands these are rough, since they rest mostly on the perfect crystal's force constants, and are no sharp lines. A small v is a vacancy.", "structure_in_r²SCAN": {"shape": "One P lies on a 4-fold site of Al, with 4 N at 1.69 to 1.70 Å.", "point_group": "C3v", "atoms_Å": {"P#1": "0.000 0.000 0.000", "N#2": "-1.386 -0.801 -0.548", "N#3": "1.385 -0.802 -0.547", "N#4": "0.001 1.601 -0.548", "N#5": "0.000 0.000 1.697"}, "largest_force_left_eV/Å": 0.003}, "electrons_in_r²SCAN": {"net_spin_μB": 0, "least_gap_within_one_spin_at_the_k_point_eV": 5.68, "energies_of_other_net_spins_above_it_unrelaxed_eV": {"2 μB": 5.68}}, "top_of_the_host's_phonon_bands_in_r²SCAN": "898 cm⁻¹, from the force constants of a perfect cell of 160 sites. Those lack the long-range field of the longest longitudinal optical waves, which may lie higher, or in a gap. Without that field a gap among the optical bands can also close, and a mode in it then isn't listed.", "local_modes": "In r²SCAN none was found about P#1, whose motion is shared among the host's own modes, or only weakly localised.", "light_atoms_in_r²SCAN": [{"atom": "P#1", "neighbours_Å": {"N#3": 1.692, "N#4": 1.692, "N#2": 1.692, "N#5": 1.697}, "principal_axes": [{"axis": "0.62 -0.78 0.00", "force_constant_eV/Å²": 39.9, "own_wavenumber_cm⁻¹": 592, "quartiles_cm⁻¹": [340, 520, 770]}, {"axis": "-0.78 -0.62 0.00", "force_constant_eV/Å²": 39.9, "own_wavenumber_cm⁻¹": 592, "quartiles_cm⁻¹": [350, 520, 770]}, {"axis": "0.00 0.00 1.00", "force_constant_eV/Å²": 38.4, "own_wavenumber_cm⁻¹": 581, "quartiles_cm⁻¹": [300, 520, 750]}]}], "own_wavenumber_of_P#1_along_its_stiffest_axis": {"by_method_cm⁻¹": {"r²SCAN": 592, "HSE06": 604, "PBEsol": 585, "RPBE": 583}, "methods'_range_as_%_of_their_mean": 3.6}, "bonds_by_method_Å": {"mean from P#1 to N#3, N#4, N#2 and N#5": {"r²SCAN": 1.693, "HSE06": 1.689, "PBEsol": 1.695, "RPBE": 1.7}}, "host_crystal": {"primitive_cell_Å": ["3.1071 0.0000 0.0000", "-1.5536 2.6908 0.0000", "0.0000 0.0000 4.9789"], "supercell_matrices": {"72 sites": [[-3, -1, -1], [3, 1, -1], [0, -3, 1]]}}, "run_times": ["r²SCAN relaxation, force constants and local modes, in VASP, in the small cell (72 atoms): 2,629 s on 16 vCPUs (Intel Xeon).", "HSE06 relaxation and displacements, in VASP, in the small cell (72 atoms): 494 s on 16 vCPUs (Intel Xeon).", "PBEsol relaxation and displacements, in VASP, in the small cell (72 atoms): 98 s on 16 vCPUs (Intel Xeon).", "RPBE relaxation and displacements, in VASP, in the small cell (72 atoms): 93 s on 16 vCPUs (Intel Xeon).", "r²SCAN single point at another spin, in VASP, in the small cell (72 atoms): 94 s on 16 vCPUs (AMD EPYC)."]}